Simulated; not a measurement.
{"capacitor": "A film of polar (Pca2₁) Hf₀.₅Zr₀.₅O₂ (001), 8 cation planes thick, at the polar bulk's lattice, between Mo(110) electrodes, polarised upwards, with one O vacancy between cation planes 7 and 8, on a site that is threefold in the bulk", "model": "It's a periodic stack at 0 K, which starts as one domain with abrupt, coherent interfaces, though the search may move their outermost anions. One slab of the electrode joins the film's top to the next image's bottom, which shorts the capacitor. The cell's area is 79.2 Å², each plane has 6 of the film's cations, and the electrodes are strained onto it. The alloy is one ordered arrangement, with the same composition in every layer, so its gap can differ from a random alloy's. Unless a change is named, the film starts stoichiometric, with each face ending in half of a plane of O, one for each outermost cation. Polarisation is counted from the cubic fluorite's, with every O kept between its two planes of cations.", "method": "Plane-wave PAW DFT in VASP 6.6.1 at 520 eV, with 2 irreducible k-points, Gaussian smearing of 0.15 eV and no spin. For each face the learned potential PET-MAD proposed structures, from a basin-hopping search of the registry and the outermost atoms' places, at one orientation of the electrode. Where it found several low ones, they were ranked by three DFT steps each, in a film of 6 cation planes whose middle was held as in the bulk. The whole stack's atoms and its third cell vector were then relaxed in r²SCAN+rVV10, with PET-MAD proposing the steps. Every other method is a single point on that structure. In that relaxed stack PET-MAD tried 6 anions to take. After three DFT steps its best starts had -1.35 eV (where the defect left its sort of site), -1.16 eV (where the defect left its sort of site), 0.21 eV (from the unrelaxed site), -1.16 eV (where the defect left its sort of site), 0.32 eV (from the unrelaxed site), -0.80 eV (where the defect left its sort of site), 0.00 eV and 0.16 eV (from the unrelaxed site) over the one that was relaxed in r²SCAN+rVV10, as a neutral cell. The defect repeats every 79 Å² (1.3×10¹⁴ cm⁻²), with its nearest image 5.2 Å away. A defect can trade electrons with the electrodes, and a charged one is then a sheet of charge, which can cost more than a dilute one would. The O goes to O₂ at 0 K, with no zero-point energy or correction of the molecule's binding. Where atoms took each other's sites, the defect is given where it ended. The emptied site is carried with the cation planes beside it. The bands' shifts are those of the electrostatic potential at the cations. A barrier is the distance from the Fermi level to the film's band edge, extrapolated to its outermost cations along the straight line of the electrostatic potential at its middle's atoms, whose slope is the field. In a polar (001) fluorite that line is fitted with a tail from each face, which falls to 31% a plane, so its field is the one that the middle would have without the faces' distortions. r²SCAN+rVV10's edges are those of a crystal that repeats the film's middle, on a Γ-centred mesh and without spin–orbit coupling. A layer's offset is null where it lacks a fifth or more of the bulk's anions.", "known_errors": "These energies have no measured values to be checked against. Faces of nearly the same energy can have very different barriers, and the search can miss a lower one. Between HfO₂, Hf₀.₅Zr₀.₅O₂ and ZrO₂ on one electrode, beyond the usual shift between those films, 30% of the barriers differed by over 0.25 eV (14% of their mean), and the worst by 2.5 eV, which can reverse the change on switching. So such a difference may come from the face that was found, and not from the film or electrode.", "numerical_checks": "The relaxation took 9 DFT points, and left a largest force of 0.030 eV/Å. A single point with spin ended with no moment over 0.05 µB.", "the_film's_bulk": {"lattice": "stress-free", "atoms_in_its_cell": 12, "that_cell's_r²SCAN+rVV10_edges_A": [5.245, 5.035, 5.057], "angles_deg": [90.0, 90.0, 90.0], "gaps_eV": {"r²SCAN+rVV10": 4.59, "PBEsol": 4.03, "LDA": 3.97, "RPBE": 4.14, "TASK": 5.33, "HSE06": 5.75}, "the_polar_phase's_r²SCAN+rVV10_polarisation_across_the_film_uC_per_cm2": 54.7, "its_PBEsol_optical_permittivity": 5.22}, "the_electrodes": {"crystal": "bcc Mo", "face": "Mo(110)", "r²SCAN+rVV10_bulk_a_b_c_A": [3.14, 3.14, 3.14], "principal_strains_to_fit_the_film_percent": [2.6, 0.7], "atomic_planes": 5, "atoms_in_its_first_plane": {"Mo": 11}}, "energy_to_make_it_eV": {"r²SCAN+rVV10": 6.23, "PBEsol": 5.67, "LDA": 6.05, "RPBE": 5.41, "the_methods_agree_in_sign": "yes", "PBEsol_on_a_finer_k-mesh": 5.63}, "without_the_defect": {"outcome": "It stays polar, with 98% of the bulk's polarisation across its middle.", "r²SCAN+rVV10_barriers_at_the_bottom_and_top_eV": {"for_electrons": [1.57, 1.49], "for_holes": [3.03, 3.11]}, "r²SCAN+rVV10_upward_field_MV_per_cm": -0.4}, "r²SCAN+rVV10_surroundings": {"the_emptied_site": {"height_above_the_bottom_cation_plane_A": 15.55, "its_nearest_atoms_before_A": "Zr 2.03; Hf 2.10; Zr 2.23; O 2.51; O 2.75; O 2.75; O 2.76; O 2.79", "and_after_A": "Zr 2.03; Hf 2.16; Zr 2.20; O 2.46; O 2.62; O 2.67; O 2.71; O 2.74"}, "electrons_that_the_electrode's_own_atoms_gain_at_the_bottom_and_top_by_Bader": [0.02, -0.01], "cation_planes_from_the_bottom": {"height_A": [0.0, 2.5, 5.04, 7.57, 10.1, 12.63, 15.15, 17.61], "cations'_offset_above_their_layer's_anions_A": [null, 0.26, 0.28, 0.28, 0.28, 0.29, 0.28, null], "that_offset_in_the_bulk_A": [0.29, 0.29, 0.29, 0.29, 0.29, 0.29, 0.29, 0.29], "states_at_the_Fermi_level_per_eV_and_cation": [0.096, 0.0059, 0.00032, 4.2e-05, 0.00026, 0.0056, 0.034, 0.17], "cations'_mean_Bader_charge_e": [2.44, 2.67, 2.67, 2.67, 2.67, 2.67, 2.57, 2.15], "that_offset_without_the_defect_A": [null, 0.27, 0.28, 0.28, 0.29, 0.29, 0.28, null], "the_defect's_shift_of_the_bands_against_the_Fermi_level_eV": [-0.01, -0.03, -0.03, -0.04, -0.05, -0.06, -0.1, 0.06]}}, "r²SCAN+rVV10_structure": {"formula": "O95Hf24Zr24Mo55", "cell_A": [[5.245, 0.0, 0.0], [0.005, 15.105, 0.0], [1.478, 2.597, 31.59]], "only_these_atoms_are_printed": "those within 4.5 Å of the defect", "the_emptied_site_x_y_z_A": [3.23, 0.87, 15.55], "atoms_x_y_z_A": "Hf 0.19 2.64 12.63; Zr 2.82 15.07 12.64; O 1.99 1.70 13.26; O 4.62 0.89 13.27; O 3.88 3.56 13.88; O 1.24 4.03 13.89; O 3.94 13.67 13.90; O 1.29 14.05 13.91; Hf 5.13 15.05 15.11; Zr 2.57 12.70 15.14; Zr 2.39 2.69 15.18; O 0.60 1.73 15.58; O 1.38 13.96 16.37; O 3.94 3.56 16.41; O 1.22 4.10 16.42; O 3.99 13.82 16.44; Hf 0.13 12.57 17.40; Zr 2.73 0.11 17.55; Hf 0.14 2.66 17.60; Zr 2.77 4.79 17.71; O 2.10 2.03 17.73; O 4.62 0.83 17.78; O 0.85 14.15 18.83"}, "run_times": ["r²SCAN+rVV10 relaxation of the film's bulk crystal in VASP (12 atoms): 974 s on 32 vCPUs (AMD EPYC).", "r²SCAN+rVV10, PBEsol, LDA, RPBE, TASK band edges of the film's bulk crystal in VASP (12 atoms): 110 s on 32 vCPUs (AMD EPYC).", "HSE06 band edges of the film's bulk crystal in VASP (12 atoms): 2,856 s on 32 vCPUs (AMD EPYC).", "r²SCAN+rVV10 Berry phases and PBEsol optical permittivity of the film's bulk crystal in VASP (12 atoms): 1,084 s on 32 vCPUs (AMD EPYC).", "r²SCAN+rVV10 relaxation of an electrode's bulk crystal in VASP (2 atoms): 164 s on 16 vCPUs (AMD EPYC).", "r²SCAN+rVV10 relaxation and single points of a molecule in VASP (2 atoms): 313 s on 16 vCPUs (AMD EPYC).", "search for an interface's structure with the learned potential PET-MAD, 2 runs (127 atoms): 973 to 1,125 s each on 32 vCPUs (AMD EPYC).", "first relaxation of a capacitor with the learned potential PET-MAD, 8 runs (163 to 199 atoms): 22 to 30 s each on 8 vCPUs (AMD EPYC).", "r²SCAN+rVV10 relaxation of a capacitor in VASP, with steps from PET-MAD, 17 runs (163 to 199 atoms): 1,521 to 6,310 s each on 32 vCPUs (AMD EPYC, Intel Xeon).", "search for a defect's site with the learned potential PET-MAD, 3 runs (199 atoms): 155 to 166 s each on 32 vCPUs (AMD EPYC).", "r²SCAN+rVV10 single point of a capacitor in VASP, with Bader charges by critic2, 2 runs (198 to 199 atoms): 1,310 to 2,092 s each on 32 vCPUs (AMD EPYC, Intel Xeon).", "PBEsol, LDA, RPBE single points of a capacitor in VASP, 2 runs (198 to 199 atoms): 1,958 to 2,089 s each on 32 vCPUs (AMD EPYC).", "PBEsol single point of a capacitor in VASP, 2 runs (198 to 199 atoms): 1,332 to 2,254 s each on 32 vCPUs (AMD EPYC).", "r²SCAN+rVV10 single point of a capacitor with spin in VASP, 2 runs (198 to 199 atoms): 4,545 to 18,127 s each on 32 vCPUs (AMD EPYC, Intel Xeon).", "TASK single point of a capacitor in VASP (199 atoms): 3,344 s on 32 vCPUs (AMD EPYC).", "r²SCAN+rVV10 band edges and Berry phase of a crystal that repeats the film's middle in VASP (12 atoms): 83 s on 32 vCPUs (AMD EPYC)."]}